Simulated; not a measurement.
{"property": "local vibrational modes of a defect", "host": "zinc-blende InP", "formula": "InP", "defect": "P on a site of In paired with S on a site of P", "symbol": "P_In–S_P", "charge": "+1", "space_group_of_the_host": "F-43m", "series": ["Local modes of P on a site of In paired with another defect, in zinc-blende InP", "Local modes of P_In–S_P in zinc-blende InP, by charge", "Local modes of P_In–S_P(+1) across hosts"], "method": "Every value is calculated by DFT, and not measured, in the plane-wave PAW program VASP 6.6.1, and is in the meta-GGA r²SCAN unless it's under another method's name. The cell has 64 sites, on the lattice of r²SCAN in our DFT code, with a shifted 2×2×2 k-mesh, a cutoff of 500 eV and the PAW files In_d, P_GW and S_GW. Its charge has a uniform background, and its forces no correction for that. Each run began with a rough one in PBEsol, from neutral atoms, whose mismatch in charge can set off a BRMIX warning there. The form and spin that it starts from were the lowest at this charge in HSE06, in a search of many sites, shapes and spins in our DFT code, on an earlier build, in which this charge is stable for some Fermi levels. That leaves out states whose carrier spreads into the host's bands. Such a search misses a lower form in about 4% of cases. r²SCAN relaxed that start, and moved each light atom (P#1 and S#2) by ±0.02 Å along three axes. The other force constants began as the perfect supercell's in r²SCAN, with guessed springs for new bonds. Those that a local mode needs were then calculated, by further moves along it, until at least 95% of it lay along calculated moves. That analysis is by our own code. To compare methods, r²SCAN, the screened hybrid HSE06 and the GGAs PBEsol and RPBE were each set to relax the defect in a cell of 64 sites with one k-point, and to move it there along the highest of those modes, up to three (only the highest of a degenerate set), allowing for a small change in their shape. All keep that one lattice. Each method's own would change its values. There is no dispersion term, spin–orbit coupling, temperature or zero-point expansion of the lattice.", "lab_check": "For modes of heavier atoms, r²SCAN passed a check against 45 measured lines in semiconductors, with none in an oxide. It found no mode for one. Its harmonic values of the rest were 2.0% off on average and 9% at worst, and its changes between defects in one host were 8% off, with the right sign in 269 of the 270 that were over 3%. HSE06 was about 2% off, and PBEsol and RPBE 3 to 4% too low. Over both H and heavier atoms, 45 isotope shifts were 4.6% off. Most of the measured lines were read in abstracts, reviews and tables, and no mode in a gap of the host's bands was among them.", "known_error": "No larger cell was tried in this host. In silicon, a cell of this size with this k-mesh mostly gave wavenumbers up to 3% lower than one of 216 sites, and another structure for H beside Pt or Ag. Harder PAW files at 950 eV changed 115 defects' modes by 0.5% on average and 7% at most. Moving every atom changed three defects' by at most 0.2%. A mode near a band's edge can count as local in one cell and not in another, and one can be missed if it's weakly localised, above all in a gap, or if it lies mostly on a displaced neighbour. Under 1,000 cm⁻¹ HSE06's values, which come from its forces, are now and then rough. ", "definitions": "A local mode here lies outside the perfect crystal's phonon bands (over 1% above their top, or in a gap and 2.5% clear of them), and has at least 30% of its kinetic energy on the light atoms and their neighbours. The defect's other atoms may have modes of their own, which are given apart, and only where they were calculated and lie over 2% above the bands. The point group is that of the atoms within about 3 Å of the defect, to 0.05 Å. Modes that it makes degenerate are given as one, at their mean, since the cell's shape and its k-points can split them, and can lower the point group too. Wavenumbers are harmonic unless they're called anharmonic, and are for each element's commonest isotope. Whether a mode shows in infrared absorption or Raman scattering isn't calculated. A light atom's force constants and own wavenumbers are with every other atom held, along its three principal axes, and aren't lines of a spectrum. Its quartiles are those of the wavenumbers among which its kinetic energy along that axis is shared once all atoms move. Inside the host's bands these are rough, since they rest mostly on the perfect crystal's force constants, and are no sharp lines. A small v is a vacancy.", "notes": ["In the run with a net spin of 2 μB the energy stopped changing before the density was self-consistent, so that energy is rough.", "It may have further local modes, whose calculation didn't settle.", "RPBE has no value for a mode that may mix strongly with others in that method, or that it found unstable."], "structure_in_r²SCAN": {"shape": "One P lies on a 4-fold site of In, with 3 P at 2.27 Å. One S lies 0.48 Å from a 4-fold site of P, with 3 In at 2.52 Å and 1 P at 3.18 Å. Those two atoms are 3.18 Å apart.", "point_group": "C3v", "atoms_Å": {"P#1": "0.000 0.000 0.000", "S#2": "-1.837 -1.836 1.837", "P#3": "1.323 1.323 1.282", "P#4": "-1.281 1.324 -1.323", "P#5": "1.324 -1.281 -1.323", "In#6": "-0.124 -3.140 3.140", "In#7": "-3.142 -3.139 0.123", "In#8": "-3.142 -0.123 3.140", "In#9": "-0.104 -2.944 -2.813", "P#10": "1.368 -4.455 -4.315", "P#11": "4.316 -4.455 -1.367", "In#12": "-0.104 2.814 2.944"}, "largest_force_left_eV/Å": 0.008}, "electrons_in_r²SCAN": {"net_spin_μB": 0, "least_gap_within_one_spin_at_the_k_point_eV": 1.28, "energies_of_other_net_spins_above_it_unrelaxed_with_64_sites_and_one_k_point_eV": {"2 μB": 1.5}}, "top_of_the_host's_phonon_bands_in_r²SCAN": "341 cm⁻¹, from the force constants of a perfect cell of 216 sites. Those lack the long-range field of the longest longitudinal optical waves, which may lie higher, or in a gap. Without that field a gap among the optical bands can also close, and a mode in it then isn't listed.", "local_modes": [{"r²SCAN_wavenumber_cm⁻¹": 387, "degeneracy": 2, "split_in_this_cell_into_cm⁻¹": [388, 387], "lies": "14% above the host's phonon bands", "shares_of_its_kinetic_energy": {"P#1": 0.45, "P#3": 0.17, "P#5": 0.17, "P#4": 0.17}, "by_method_with_64_sites_and_one_k_point_cm⁻¹": {"r²SCAN": 387, "HSE06": 405, "PBEsol": 375, "RPBE": 387}, "methods'_range_as_%_of_their_mean": 7.7}, {"r²SCAN_wavenumber_cm⁻¹": 364, "degeneracy": 1, "lies": "7% above the host's phonon bands", "shares_of_its_kinetic_energy": {"P#1": 0.27, "P#5": 0.21, "P#4": 0.2, "P#3": 0.2}, "moves_for_a_longest_of_1": {"P#1": "-0.57 -0.57 0.59", "S#2": "0.04 0.05 -0.04", "P#3": "0.55 0.59 -0.30", "P#4": "0.29 0.57 -0.57", "P#5": "0.58 0.30 -0.59", "P#10": "0.08 0.02 0.06", "P#11": "-0.05 0.03 -0.09"}, "changes_of_bonds_with_those_moves": {"P#1–P#4": 0.86, "P#1–P#5": 0.86, "P#1–P#3": 0.83}, "direction_of_P#1's_move": "1° from a ⟨111⟩ direction", "by_method_with_64_sites_and_one_k_point_cm⁻¹": {"r²SCAN": 366, "HSE06": 375, "PBEsol": 357, "RPBE": 365}, "methods'_range_as_%_of_their_mean": 5.0}, {"r²SCAN_wavenumber_cm⁻¹": 282, "degeneracy": 2, "split_in_this_cell_into_cm⁻¹": [282, 282], "lies": "in the gap between the host's phonon bands, from 179 to 295 cm⁻¹", "shares_of_its_kinetic_energy": {"S#2": 0.2, "P#4": 0.09, "P#3": 0.09, "P#5": 0.08, "P#10": 0.04, "P#11": 0.04}, "isotopes_in_r²SCAN": [{"change": "³⁴S in place of ³²S at S#2", "wavenumber_cm⁻¹": 279, "shift_cm⁻¹": -2.4}], "by_method_with_64_sites_and_one_k_point_cm⁻¹": {"r²SCAN": 282, "HSE06": 286, "PBEsol": 273}, "methods'_range_as_%_of_their_mean": 4.8}, {"r²SCAN_wavenumber_cm⁻¹": 267, "degeneracy": 1, "lies": "in the gap between the host's phonon bands, from 179 to 295 cm⁻¹", "motion": "It's mostly a motion of other atoms, with under a tenth of its kinetic energy on P#1 and S#2.", "shares_of_its_kinetic_energy": {"P#3": 0.3, "P#5": 0.3, "P#4": 0.29}, "moves_for_a_longest_of_1": {"P#3": "-0.70 0.71 0.01", "P#4": "-0.04 -0.70 -0.70", "P#5": "0.71 -0.02 0.70", "In#9": "-0.07 -0.04 -0.05", "P#10": "0.08 -0.06 -0.09", "P#11": "-0.12 0.08 0.09", "In#12": "0.07 -0.05 -0.04"}}, {"r²SCAN_wavenumber_cm⁻¹": 221, "degeneracy": 1, "lies": "in the gap between the host's phonon bands, from 179 to 295 cm⁻¹", "motion": "It's shared by P#1 and S#2.", "shares_of_its_kinetic_energy": {"P#1": 0.54, "S#2": 0.12, "P#3": 0.07, "P#4": 0.07, "P#5": 0.07}, "moves_for_a_longest_of_1": {"P#1": "-0.58 -0.58 0.57", "S#2": "0.26 0.27 -0.26", "P#3": "-0.27 -0.24 0.04", "P#4": "-0.05 -0.25 0.25", "P#5": "-0.25 -0.04 0.24"}, "changes_of_bonds_with_those_moves": {"S#2–In#6": 0.1, "S#2–In#7": 0.1, "S#2–In#8": 0.1}, "direction_of_P#1's_move": "1° from a ⟨111⟩ direction", "isotopes_in_r²SCAN": [{"change": "³⁴S in place of ³²S at S#2", "wavenumber_cm⁻¹": 220, "shift_cm⁻¹": -0.7}]}, {"r²SCAN_wavenumber_cm⁻¹": 185, "degeneracy": "unclear, as this calculation mixes a degenerate pair with a single mode beside it", "split_in_this_cell_into_cm⁻¹": [185, 184], "lies": "in the gap between the host's phonon bands, from 179 to 295 cm⁻¹", "shares_of_its_kinetic_energy": {"P#1": 0.13, "S#2": 0.09, "P#3": 0.06, "P#5": 0.05, "In#8": 0.05, "In#7": 0.05, "In#6": 0.04, "In#9": 0.04, "In#12": 0.04, "P#4": 0.03}, "isotopes_in_r²SCAN": [{"change": "³⁴S in place of ³²S at S#2", "no_value": "It then mixes with other modes, or no longer counts as local."}]}], "light_atoms_in_r²SCAN": [{"atom": "P#1", "neighbours_Å": {"P#4": 2.268, "P#5": 2.268, "P#3": 2.268}, "principal_axes": [{"axis": "0.82 -0.43 0.38", "force_constant_eV/Å²": 9.86, "own_wavenumber_cm⁻¹": 294, "quartiles_cm⁻¹": [170, 290, 390]}, {"axis": "0.03 0.69 0.72", "force_constant_eV/Å²": 9.86, "own_wavenumber_cm⁻¹": 294, "quartiles_cm⁻¹": [170, 300, 390]}, {"axis": "0.58 0.58 -0.58", "force_constant_eV/Å²": 7.84, "own_wavenumber_cm⁻¹": 262, "quartiles_cm⁻¹": [220, 220, 360]}]}, {"atom": "S#2", "neighbours_Å": {"In#6": 2.517, "In#7": 2.517, "In#8": 2.517}, "principal_axes": [{"axis": "0.24 0.56 0.79", "force_constant_eV/Å²": 9.5, "own_wavenumber_cm⁻¹": 284, "quartiles_cm⁻¹": [280, 290, 310]}, {"axis": "0.78 -0.59 0.19", "force_constant_eV/Å²": 9.49, "own_wavenumber_cm⁻¹": 284, "quartiles_cm⁻¹": [280, 290, 310]}, {"axis": "0.58 0.58 -0.58", "force_constant_eV/Å²": 2.89, "own_wavenumber_cm⁻¹": 157, "quartiles_cm⁻¹": [100, 160, 180]}]}], "bonds_by_method_with_64_sites_and_one_k_point_Å": {"mean from P#1 to P#4, P#5 and P#3": {"r²SCAN": 2.27, "HSE06": 2.267, "PBEsol": 2.28, "RPBE": 2.272}, "mean from S#2 to In#6, In#7 and In#8": {"r²SCAN": 2.519, "HSE06": 2.516, "PBEsol": 2.527, "RPBE": 2.53}}, "host_crystal": {"primitive_cell_Å": ["2.9534 -2.9534 0.0000", "-2.9534 0.0000 -2.9533", "2.9534 2.9534 0.0000"], "supercell_matrices": {"64 sites": [[-2, -4, -2], [-2, 0, 2], [-2, 0, -2]]}}, "run_times": ["r²SCAN relaxation, force constants and local modes, in VASP, in the small cell, on a 2×2×2 k-mesh (64 atoms): 14,179 s on 32 vCPUs (AMD EPYC).", "r²SCAN relaxation and displacements, in VASP, in the small cell (64 atoms): 1,284 s on 16 vCPUs (AMD EPYC).", "HSE06 relaxation and displacements, in VASP, in the small cell (64 atoms): 3,242 s on 32 vCPUs (Intel Xeon).", "PBEsol relaxation and displacements, in VASP, in the small cell (64 atoms): 807 s on 16 vCPUs (Intel Xeon).", "RPBE relaxation and displacements, in VASP, in the small cell (64 atoms): 588 s on 16 vCPUs (AMD EPYC).", "r²SCAN single point at another spin, in VASP, in the small cell (64 atoms): 237 s on 16 vCPUs (AMD EPYC)."]}